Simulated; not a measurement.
{"material": "P4/nmm HfSiS(001) on P-6m2 InSe(0001)", "family": "metals on semiconductors and insulators", "design": {"substrate": "InSe P-6m2", "film": "HfSiS", "fit": 1}, "method": "One abrupt interface between two stoichiometric slabs in vacuum, at 0 K, with the film strained to the substrate. Indices are on the axes of each space group's standard setting. Each crystal was relaxed beforehand in r²SCAN+rVV10 in VASP. The learned potential PET-MAD ranked its faces and endings, and with D3 chose the arrangement, and but for magnetic metals and some other magnets set the film's thinning and inner displacements and each slab's far face, which DFT holds as they are. r²SCAN+rVV10 in our DFT code (PAW, 480 eV, dipole correction) relaxed up to 6 Å on each side of the interface, and the same atoms of each slab alone, for up to three pairs of endings. The values are those of the pair with the highest work of separation less the cost of its two cuts, which is the potential's less what the bare slabs gain in DFT. Band edges are those of the unstrained bulk crystals in HSE06, plus any spin–orbit shift from r²SCAN in VASP, lined up by the atoms' potentials in each slab's middle, and followed to the interface along any field there.", "check_against_measurements": {"summary": "The barriers were compared with published measurements on 249 pairs, whatever face was measured and with a pair's two barriers related by its measured gap, and were 0.45 eV off for electrons and 0.53 for holes (root mean square), with the largest misses on wide gaps. Their differences between two substrates under one metal beat predicting none, though for electrons only narrowly without the gaps of over 5 eV, but those between two metals on one substrate didn't: they were 0.44 eV off against 0.38, though 70% of those measured at 0.2 eV or more had the right sign. The works were compared with those of 62 pairs, mostly from liquid drops on ceramics or glass and then raised by 28% (the median by which the solid metals' calculated surface energies exceed their liquids' measured surface tensions), and were 0.76 J/m² too high on average, most of all on nitrides, SiC and diamond, and their differences were worse than predicting none (1.04 against 0.54 J/m²). The dipole is unchecked. Where two metals' barriers were calculated to differ by 0.65 eV or more, the measured difference was typically a third of that, so a ranking of metals is the calculation's, and may not hold in real contacts. The 25 electron barriers that were calculated at 0.6 eV or less, with 1.5 eV or more for holes, were 0.5 eV too low on average. About a fifth of the library was added after this comparison: most of its magnets, ordered alloys and semimetals, every crystal of over 24 atoms, and those with Pr, Nd or a noble gas. Eleven electron barriers with those metals, seven of them Cr's, were then 0.77 eV off, or 0.43 without Cr on BN, which was 2.2 eV too low. Three more were stopped unfinished.", "properties": {"electron barrier": {"bar": "missed, with an error in a change of substrate of 0.63 eV, against a bar of 0.40 and 1.31 for predicting no change", "least_change_taken_as_resolved": "0.65 eV"}, "hole barrier": {"bar": "missed, with an error in a change of substrate of 0.80 eV, against a bar of 0.40 and 1.71 for predicting no change", "least_change_taken_as_resolved": "0.8 eV"}}, "failed": {"a barrier's change between two metals on one substrate": "an error of 0.44 eV, against a bar of 0.40 and 0.38 for predicting no change", "work of separation": "an error in a change of 1.04 J/m², against a bar of 0.45 and 0.54 for predicting no change"}}, "known_limit": "Against measurements of liquid metals on crystals with a gap, this method's works of separation did worse than predicting no change. They are those of ideal, clean faces, and can be many times the measured ones, above all on diamond, SiC and nitrides.", "warnings": ["Nothing tests how far the two crystals would react in time, or whether this interface could be grown. Other faces, endings or oxygen contents can give very different values."], "caution": "Some of these results are doubtful; see the notes after them.", "substrate": {"formula": "InSe", "space_group": "P-6m2", "lattice_lengths_A": [4.026, 4.026, 16.891], "face": "(0001)", "cells_in_the_ending": 1, "outer_planes_before_relaxing": "Se, In at 1.3 Å", "on_the_relaxed_bare_face": "each element's outermost atom lies at a depth of 0.0 Å for Se and 1.3 Å for In", "hse06_gap_eV": 1.1, "r2scan_rvv10_gap_without_spin_orbit_coupling_eV": 0.79, "spin_orbit_coupling_included": true, "bare_ionisation_energy_eV": 5.66, "bare_electron_affinity_eV": 4.56}, "film": {"formula": "HfSiS", "space_group": "P4/nmm", "lattice_lengths_A": [3.515, 3.515, 7.999], "face": "(001)", "cells_in_the_ending": 1, "outer_planes_before_relaxing": "S, Hf at 0.9 Å", "on_the_relaxed_bare_face": "each element's outermost atom lies at a depth of 0.0 Å for S, 1.0 Å for Hf and 3.1 Å for Si", "note": "The lattice lengths are the unstrained crystal's, and the bare levels the strained film's.", "bare_work_function_eV": 4.68}, "fit": "8 cells of HfSiS(001) on 7 of InSe(0001), with [010] along [1-100], in 98.3 Å² and 208 atoms; the film is strained by +0.2% and −0.8% in the plane and +0.5% along its normal", "values": {"electron_barrier_eV": 0.1, "hole_barrier_eV": 1.01, "work_of_separation_J_per_m2": 0.3, "shortest_distance_across_A": 3.57, "interface_dipole_eV": 0.02}, "standard_errors": {"electron_barrier_eV": 0.2, "hole_barrier_eV": 0.2, "interface_dipole_eV": 0.2}, "definitions": {"electron_barrier_eV": "The substrate's conduction edge less the Fermi level.", "hole_barrier_eV": "The Fermi level less the substrate's valence edge.", "work_of_separation_J_per_m2": "The energy to part the interface into two relaxed slabs, with the film still strained.", "shortest_distance_across_A": "The shortest distance between an atom of the substrate and one of the film.", "interface_dipole_eV": "How far joining raises the film's levels against the substrate's, from where a common vacuum level puts them.", "standard_errors": "Rough allowances for tied endings, a field in a slab, charge in r²SCAN's bands or a semimetal's gap on the k-mesh. They aren't statistical, and leave out the method's own error."}, "search": ["the learned potential PET-MAD, with D3's dispersion, relaxed 32 placings, and has a work of separation of 0.30 J/m² for this one", "InSe ends, before relaxing and in one cell of its face, in Se, In at 1.3 Å", "HfSiS ends, before relaxing and in one cell of its face, in S, Hf at 0.9 Å"], "other_endings": [], "bonding": "shortest distance across 3.57 Å (S–Se, the film's atom first); contacts within 1.17 times their covalent radii and 0.7 Å of both atoms' shortest: none", "structure": {"cell_A": [[0.0, 6.973, 0.0], [-14.091, -3.487, 0.0], [0.0, 0.0, 61.44]], "symbols": "Se In In Se Se In In Se Se In In Se Se In In Se Se In In Se Se In In Se Se In In Se Se In In Se Se In In Se Se In In Se Se In In Se Se In In Se Se In In Se Se In In Se Se In In Se Se In In Se Se In In Se Se In In Se Se In In Se Se In In Se Se In In Se Se In In Se Se In In Se Se In In Se Se In In Se Se In In Se Se In In Se Se In In Se S Hf Si Si Hf S S Hf Si Si Hf S S Hf Si Si Hf S S Hf Si Si Hf S S Hf Si Si Hf S S Hf Si Si Hf S S Hf Si Si Hf S S Hf Si Si Hf S S Hf Si Si Hf S S Hf Si Si Hf S S Hf Si Si Hf S S Hf Si Si Hf S S Hf Si Si Hf S S Hf Si Si Hf S S Hf Si Si Hf S S Hf Si Si Hf S", "substrate_atoms": 112, "positions_from_the_learned_potential_A": [[-12.07, 0.01, 6.75], [-12.07, 2.33, 8.03], [-12.08, 2.32, 10.82], [-12.08, -0.0, 12.08], [-10.06, 1.16, 15.2], [-12.08, -0.0, 16.47], [-12.08, -0.0, 19.26], [-10.06, 1.16, 20.53], [-12.08, -0.0, 23.65], [-12.08, 2.32, 24.92], [-12.08, 2.32, 27.71], [-12.08, -0.0, 28.97], [-10.06, 1.16, 32.1], [-12.08, -0.0, 33.36], [-12.07, -0.03, 36.15], [-10.04, 1.15, 37.41], [-8.05, 0.01, 6.75], [-8.05, 2.33, 8.03], [-8.05, 2.32, 10.82], [-8.05, 0.0, 12.08], [-6.04, 1.16, 15.2], [-8.05, 0.0, 16.47], [-8.05, 0.0, 19.26], [-6.04, 1.16, 20.53], [-8.05, 0.0, 23.65], [-8.05, 2.32, 24.92], [-8.05, 2.32, 27.71], [-8.05, 0.0, 28.97], [-6.04, 1.16, 32.1], [-8.05, 0.0, 33.36], [-8.04, -0.02, 36.15], [-6.02, 1.15, 37.45], [-10.06, 3.49, 6.75], [-10.06, -1.16, 8.03], [-10.06, -1.16, 10.82], [-10.06, 3.49, 12.08], [-8.05, 4.65, 15.2], [-10.06, 3.49, 16.47], [-10.06, 3.49, 19.26], [-8.05, 4.65, 20.53], [-10.06, 3.49, 23.65], [-10.06, -1.16, 24.92], [-10.06, -1.16, 27.71], [-10.06, 3.49, 28.97], [-8.05, 4.65, 32.1], [-10.07, 3.49, 33.36], [-10.09, 3.47, 36.16], [-8.08, 4.63, 37.41], [-4.02, 0.01, 6.75], [-4.02, 2.33, 8.03], [-4.03, 2.32, 10.82], [-4.03, 0.0, 12.08], [-2.01, 1.16, 15.2], [-4.03, 0.0, 16.47], [-4.03, 0.0, 19.26], [-2.01, 1.16, 20.53], [-4.03, 0.0, 23.65], [-4.03, 2.32, 24.92], [-4.03, 2.32, 27.71], [-4.03, 0.0, 28.97], [-2.01, 1.16, 32.1], [-4.02, 0.01, 33.36], [-4.02, -0.0, 36.16], [-2.02, 1.15, 37.46], [-6.03, 3.49, 6.75], [-6.03, -1.16, 8.03], [-6.04, -1.16, 10.82], [-6.04, 3.49, 12.08], [-4.03, 4.65, 15.2], [-6.04, 3.49, 16.47], [-6.04, 3.49, 19.26], [-4.03, 4.65, 20.53], [-6.04, 3.49, 23.65], [-6.04, -1.16, 24.92], [-6.04, -1.16, 27.71], [-6.04, 3.49, 28.97], [-4.03, 4.65, 32.1], [-6.04, 3.49, 33.36], [-6.06, 3.46, 36.16], [-4.04, 4.63, 37.39], [-14.09, -3.48, 6.75], [-14.09, -1.16, 8.03], [-14.09, -1.16, 10.82], [0.0, 0.0, 12.08], [-12.08, -2.32, 15.2], [0.0, 0.0, 16.47], [0.0, 0.0, 19.26], [-12.08, -2.32, 20.53], [0.0, 0.0, 23.65], [-14.09, -1.16, 24.92], [-14.09, -1.16, 27.71], [0.0, 0.0, 28.97], [-12.08, -2.32, 32.1], [-0.0, 0.0, 33.36], [-0.02, 6.97, 36.15], [-12.11, -2.34, 37.44], [-2.01, 3.49, 6.75], [-2.01, 5.82, 8.03], [-2.01, 5.81, 10.82], [-2.01, 3.49, 12.08], [0.0, 4.65, 15.2], [-2.01, 3.49, 16.47], [-2.01, 3.49, 19.26], [0.0, 4.65, 20.53], [-2.01, 3.49, 23.65], [-2.01, 5.81, 24.92], [-2.01, 5.81, 27.71], [-2.01, 3.49, 28.97], [0.0, 4.65, 32.1], [-2.01, 3.48, 33.36], [-2.02, 3.45, 36.15], [-14.08, 1.15, 37.39], [-2.05, 1.16, 54.69], [-0.29, 2.9, 53.7], [-0.29, 1.16, 51.58], [-2.05, 2.9, 51.58], [-2.05, 1.16, 49.45], [-0.28, 2.9, 48.56], [-2.05, 1.16, 46.61], [-0.28, 2.9, 45.71], [-0.29, 1.16, 43.58], [-2.05, 2.9, 43.58], [-2.05, 1.16, 41.46], [-0.28, 2.9, 40.49], [-2.05, 4.64, 54.69], [-0.29, 6.39, 53.7], [-0.29, 4.65, 51.58], [-2.05, 6.39, 51.58], [-2.05, 4.64, 49.45], [-0.28, 6.39, 48.56], [-2.05, 4.64, 46.61], [-0.28, 6.39, 45.71], [-0.29, 4.64, 43.58], [-2.05, 6.39, 43.58], [-2.05, 4.64, 41.47], [-0.29, 6.39, 40.49], [-5.57, 1.16, 54.69], [-3.81, 2.9, 53.7], [-3.81, 1.16, 51.58], [-5.57, 2.9, 51.58], [-5.57, 1.16, 49.45], [-3.81, 2.9, 48.56], [-5.57, 1.16, 46.61], [-3.81, 2.9, 45.71], [-3.81, 1.16, 43.58], [-5.57, 2.9, 43.58], [-5.57, 1.16, 41.46], [-3.81, 2.9, 40.49], [-5.57, 4.64, 54.69], [-3.81, -0.59, 53.7], [-3.81, 4.65, 51.58], [-5.57, -0.59, 51.58], [-5.57, 4.64, 49.45], [-3.81, -0.59, 48.56], [-5.57, 4.64, 46.61], [-3.81, -0.59, 45.71], [-3.81, 4.64, 43.58], [-5.57, -0.58, 43.58], [-5.57, 4.64, 41.46], [-3.81, -0.58, 40.49], [-9.09, 1.16, 54.69], [-7.33, 2.9, 53.7], [-7.33, 1.16, 51.58], [-9.1, 2.9, 51.58], [-9.09, 1.16, 49.45], [-7.33, 2.9, 48.56], [-9.09, 1.16, 46.61], [-7.33, 2.9, 45.71], [-7.33, 1.16, 43.58], [-9.09, 2.9, 43.58], [-9.09, 1.16, 41.46], [-7.33, 2.9, 40.49], [-9.09, 4.64, 54.69], [-7.33, -0.59, 53.7], [-7.33, 4.65, 51.58], [-9.1, -0.59, 51.58], [-9.09, 4.64, 49.45], [-7.33, -0.59, 48.56], [-9.09, 4.64, 46.61], [-7.33, -0.59, 45.71], [-7.33, 4.64, 43.58], [-9.09, -0.59, 43.58], [-9.09, 4.64, 41.46], [-7.33, -0.59, 40.49], [-12.62, 1.16, 54.69], [-10.85, 2.9, 53.7], [-10.86, 1.16, 51.58], [-12.62, 2.9, 51.58], [-12.61, 1.16, 49.45], [-10.85, 2.9, 48.56], [-12.61, 1.16, 46.61], [-10.85, 2.9, 45.71], [-10.86, 1.16, 43.58], [-12.62, 2.9, 43.58], [-12.61, 1.16, 41.46], [-10.85, 2.9, 40.49], [-12.62, -2.33, 54.69], [-10.85, -0.59, 53.7], [-10.86, -2.33, 51.58], [-12.62, -0.59, 51.58], [-12.61, -2.33, 49.45], [-10.85, -0.59, 48.56], [-12.61, -2.33, 46.61], [-10.85, -0.59, 45.71], [-10.86, -2.33, 43.58], [-12.62, -0.59, 43.58], [-12.61, -2.33, 41.46], [-10.85, -0.59, 40.49]], "relaxed_positions_A": [[-12.07, 0.01, 6.75], [-12.07, 2.33, 8.03], [-12.08, 2.32, 10.82], [-12.08, 0.0, 12.08], [-10.06, 1.16, 15.2], [-12.08, 0.0, 16.47], [-12.08, 0.0, 19.26], [-10.06, 1.16, 20.53], [-12.08, 0.0, 23.65], [-12.08, 2.32, 24.92], [-12.08, 2.32, 27.71], [-12.08, 0.0, 28.97], [-10.06, 1.16, 32.1], [-12.07, -0.0, 33.36], [-12.06, -0.02, 36.14], [-10.04, 1.16, 37.4], [-8.05, 0.01, 6.75], [-8.05, 2.33, 8.03], [-8.05, 2.32, 10.82], [-8.05, 0.0, 12.08], [-6.04, 1.16, 15.2], [-8.05, 0.0, 16.47], [-8.05, 0.0, 19.26], [-6.04, 1.16, 20.53], [-8.05, 0.0, 23.65], [-8.05, 2.32, 24.92], [-8.05, 2.32, 27.71], [-8.05, 0.0, 28.97], [-6.04, 1.16, 32.1], [-8.05, 0.0, 33.36], [-8.03, -0.01, 36.14], [-6.02, 1.15, 37.43], [-10.06, 3.49, 6.75], [-10.06, -1.16, 8.03], [-10.06, -1.16, 10.82], [-10.06, 3.49, 12.08], [-8.05, 4.65, 15.2], [-10.06, 3.49, 16.47], [-10.06, 3.49, 19.26], [-8.05, 4.65, 20.53], [-10.06, 3.49, 23.65], [-10.06, -1.16, 24.92], [-10.06, -1.16, 27.71], [-10.06, 3.49, 28.97], [-8.05, 4.65, 32.1], [-10.07, 3.49, 33.36], [-10.09, 3.48, 36.14], [-8.08, 4.64, 37.39], [-4.02, 0.01, 6.75], [-4.02, 2.33, 8.03], [-4.03, 2.32, 10.82], [-4.03, 0.0, 12.08], [-2.01, 1.16, 15.2], [-4.03, 0.0, 16.47], [-4.03, 0.0, 19.26], [-2.01, 1.16, 20.53], [-4.03, 0.0, 23.65], [-4.03, 2.32, 24.92], [-4.03, 2.32, 27.71], [-4.03, 0.0, 28.97], [-2.01, 1.16, 32.1], [-4.02, 0.0, 33.36], [-4.02, 0.01, 36.15], [-2.02, 1.15, 37.45], [-6.03, 3.49, 6.75], [-6.03, -1.16, 8.03], [-6.04, -1.16, 10.82], [-6.04, 3.49, 12.08], [-4.03, 4.65, 15.2], [-6.04, 3.49, 16.47], [-6.04, 3.49, 19.26], [-4.03, 4.65, 20.53], [-6.04, 3.49, 23.65], [-6.04, -1.16, 24.92], [-6.04, -1.16, 27.71], [-6.04, 3.49, 28.97], [-4.03, 4.65, 32.1], [-6.04, 3.48, 33.36], [-6.06, 3.46, 36.14], [-4.04, 4.64, 37.37], [-14.09, -3.48, 6.75], [-14.09, -1.16, 8.03], [-14.09, -1.16, 10.82], [0.0, 0.0, 12.08], [-12.08, -2.32, 15.2], [0.0, 0.0, 16.47], [0.0, 0.0, 19.26], [-12.08, -2.32, 20.53], [0.0, 0.0, 23.65], [-14.09, -1.16, 24.92], [-14.09, -1.16, 27.71], [0.0, 0.0, 28.97], [-12.08, -2.32, 32.1], [-0.0, 0.0, 33.36], [-0.01, 6.98, 36.14], [-12.1, -2.33, 37.43], [-2.01, 3.49, 6.75], [-2.01, 5.82, 8.03], [-2.01, 5.81, 10.82], [-2.01, 3.49, 12.08], [0.0, 4.65, 15.2], [-2.01, 3.49, 16.47], [-2.01, 3.49, 19.26], [0.0, 4.65, 20.53], [-2.01, 3.49, 23.65], [-2.01, 5.81, 24.92], [-2.01, 5.81, 27.71], [-2.01, 3.49, 28.97], [0.0, 4.65, 32.1], [-2.01, 3.48, 33.36], [-2.02, 3.46, 36.14], [-14.08, 1.16, 37.37], [-2.05, 1.16, 54.72], [-0.29, 2.9, 53.74], [-0.29, 1.16, 51.62], [-2.05, 2.9, 51.62], [-2.05, 1.16, 49.49], [-0.29, 2.9, 48.59], [-2.05, 1.16, 46.64], [-0.29, 2.9, 45.75], [-0.29, 1.16, 43.59], [-2.05, 2.9, 43.6], [-2.05, 1.16, 41.46], [-0.29, 2.9, 40.48], [-2.05, 4.64, 54.72], [-0.29, 6.39, 53.74], [-0.29, 4.65, 51.62], [-2.05, 6.39, 51.62], [-2.05, 4.64, 49.49], [-0.29, 6.39, 48.59], [-2.05, 4.64, 46.64], [-0.29, 6.39, 45.75], [-0.29, 4.64, 43.59], [-2.05, 6.39, 43.6], [-2.05, 4.64, 41.47], [-0.29, 6.39, 40.48], [-5.57, 1.16, 54.72], [-3.81, 2.9, 53.74], [-3.81, 1.16, 51.62], [-5.57, 2.9, 51.62], [-5.57, 1.16, 49.49], [-3.81, 2.9, 48.59], [-5.57, 1.16, 46.64], [-3.81, 2.9, 45.75], [-3.81, 1.16, 43.59], [-5.57, 2.9, 43.6], [-5.57, 1.16, 41.46], [-3.81, 2.9, 40.48], [-5.57, 4.64, 54.72], [-3.81, -0.59, 53.74], [-3.81, 4.65, 51.62], [-5.57, -0.59, 51.62], [-5.57, 4.64, 49.49], [-3.81, -0.59, 48.59], [-5.57, 4.64, 46.64], [-3.81, -0.59, 45.75], [-3.81, 4.64, 43.59], [-5.57, -0.59, 43.6], [-5.57, 4.64, 41.47], [-3.81, -0.58, 40.48], [-9.09, 1.16, 54.72], [-7.33, 2.9, 53.74], [-7.33, 1.16, 51.62], [-9.1, 2.9, 51.62], [-9.09, 1.16, 49.49], [-7.33, 2.9, 48.59], [-9.09, 1.16, 46.64], [-7.33, 2.9, 45.75], [-7.33, 1.16, 43.59], [-9.09, 2.9, 43.6], [-9.09, 1.16, 41.46], [-7.33, 2.9, 40.48], [-9.09, 4.64, 54.72], [-7.33, -0.59, 53.74], [-7.33, 4.65, 51.62], [-9.1, -0.59, 51.62], [-9.09, 4.64, 49.49], [-7.33, -0.59, 48.59], [-9.09, 4.64, 46.64], [-7.33, -0.59, 45.75], [-7.33, 4.64, 43.59], [-9.09, -0.59, 43.6], [-9.1, 4.64, 41.46], [-7.33, -0.59, 40.48], [-12.62, 1.16, 54.72], [-10.86, 2.9, 53.74], [-10.86, 1.16, 51.62], [-12.62, 2.9, 51.62], [-12.62, 1.16, 49.49], [-10.85, 2.9, 48.59], [-12.62, 1.16, 46.64], [-10.85, 2.9, 45.75], [-10.85, 1.16, 43.59], [-12.62, 2.9, 43.6], [-12.61, 1.16, 41.47], [-10.85, 2.9, 40.48], [-12.62, -2.33, 54.72], [-10.86, -0.59, 53.74], [-10.86, -2.33, 51.62], [-12.62, -0.59, 51.62], [-12.62, -2.33, 49.49], [-10.85, -0.59, 48.59], [-12.62, -2.33, 46.64], [-10.85, -0.59, 45.75], [-10.85, -2.33, 43.59], [-12.62, -0.59, 43.6], [-12.62, -2.33, 41.46], [-10.85, -0.59, 40.48]], "largest_force_eV_per_A": 0.015}, "notes_on_the_results": {"warnings": ["The Fermi level has reached r²SCAN's own conduction band, whose carriers hold it back, so the barriers are less sure. The edges are read just behind the relaxed atoms.", "HfSiS has few states at its Fermi level, which its faces, strain or doping can therefore move, and it's calculated without spin–orbit coupling."]}, "run_times": ["structure search with the learned potential PET-MAD and D3 (208 atoms): 307 s on 16 vCPUs (AMD EPYC).", "r²SCAN+rVV10 potentials and edges of a bulk crystal in our DFT code (8 atoms): 7 s on 16 vCPUs (AMD EPYC).", "HSE06 band edges of a bulk crystal in our DFT code (8 atoms): 10 s on 16 vCPUs (AMD EPYC).", "r²SCAN+rVV10 relaxation of a slab in our DFT code, 3 runs (96 to 208 atoms): 157 to 1,245 s each on 16 vCPUs (Intel Xeon).", "r²SCAN+rVV10 single point of a slab in our DFT code (208 atoms): 430 s on 60 vCPUs (Intel Xeon).", "r²SCAN+rVV10 single point of a slab in our DFT code, 2 runs (96 to 112 atoms): 271 to 365 s each on 16 vCPUs (Intel Xeon)."]}